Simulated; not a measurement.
{"material": "Cmcm Sr₂Ta₂O₇(010) on Fd-3m Ge(110)", "family": "junctions of semiconductors and insulators", "design": {"substrate": "Ge", "film": "Sr2Ta2O7", "fit": 1}, "method": "One abrupt interface between two stoichiometric slabs in vacuum, at 0 K, with the film strained to the substrate. Indices are on the axes of each space group's standard setting. Each crystal was relaxed beforehand in r²SCAN+rVV10 in VASP. The learned potential PET-MAD ranked its faces and endings, and with D3 chose the arrangement, and but for magnetic metals and some other magnets set the film's thinning and inner displacements and each slab's far face, which DFT holds as they are. r²SCAN+rVV10 in our DFT code (PAW, 480 eV, dipole correction) relaxed up to 6 Å on each side of the interface, and the same atoms of each slab alone, for up to three pairs of endings. The values are those of the pair with the highest work of separation less the cost of its two cuts, which is the potential's less what the bare slabs gain in DFT. Band edges are those of the unstrained bulk crystals in HSE06, plus any spin–orbit shift from r²SCAN in VASP, lined up by the atoms' potentials in each slab's middle, and followed to the interface along any field there.", "check_against_measurements": {"summary": "The valence offsets were compared with published measurements on 103 pairs, whatever face was measured, and the conduction offsets on 40, many of them derived from measured gaps. They were 0.91 and 0.93 eV off (root mean square). Half of the valence offsets were within 0.38 eV, but 19 missed by over 1 eV, and the worst by 3.9 eV. Sorted afterwards, those with a face that is said to be made neutral by a partly filled plane, or with a warning of a field, did no better than predicting no change, and those with a gap of over 6 eV were about 1.2 eV off. The work and the dipole are unchecked. About a fifth of the library was added after this comparison: most of its magnets, ordered alloys and semimetals, every crystal of over 24 atoms, and those with Pr, Nd or a noble gas.", "properties": {"valence offset": {"bar": "missed, with a mean error in a change of 0.92 eV, against a bar of 0.35 and 1.76 for predicting no change", "least_change_taken_as_resolved": "0.95 eV"}, "conduction offset": {"bar": "missed, with a mean error in a change of 0.70 eV, against a bar of 0.35 and 1.42 for predicting no change", "least_change_taken_as_resolved": "0.95 eV"}}}, "known_limit": "Our DFT code often warns that a k-mesh, which is shifted off Γ, lacks the crystal's symmetry. For 107 bulk crystals with that warning, the HSE06 gaps were within 0.1 eV of VASP's. Its effect on the slabs is untested.", "warnings": ["Nothing tests how far the two crystals would react in time, or whether this interface could be grown. Other faces, endings or oxygen contents can give very different values."], "caution": "Some of these results are doubtful; see the notes after them.", "substrate": {"formula": "Ge", "space_group": "Fd-3m", "lattice_lengths_A": [5.658, 5.658, 5.658], "face": "(110)", "cells_in_the_ending": 1, "outer_planes_before_relaxing": "Ge₂, Ge₂ at 2.0 Å", "hse06_gap_eV": 0.67, "r2scan_rvv10_gap_without_spin_orbit_coupling_eV": 0.44, "spin_orbit_coupling_included": true, "bare_ionisation_energy_eV": 4.73, "bare_electron_affinity_eV": 4.06}, "film": {"formula": "Sr2Ta2O7", "space_group": "Cmcm", "lattice_lengths_A": [3.955, 27.185, 5.689], "face": "(010)", "cells_in_the_ending": 1, "outer_planes_before_relaxing": "SrO₂, TaO at 1.6 Å", "on_the_relaxed_bare_face": "each element's outermost atom lies at a depth of 0.0 Å for O, 0.5 Å for Sr and 1.2 Å for Ta", "note": "The lattice lengths are the unstrained crystal's, and the bare levels the strained film's.", "hse06_gap_eV": 4.36, "r2scan_rvv10_gap_without_spin_orbit_coupling_eV": 3.43, "spin_orbit_coupling_included": true, "bare_ionisation_energy_eV": 7.49, "bare_electron_affinity_eV": 3.14}, "fit": "1 cell of Sr₂Ta₂O₇(010) on 1 of Ge(110), with [100] along [1-10], in 22.6 Å² and 68 atoms; the film is strained by +1.2% and −0.5% in the plane and −0.1% along its normal", "values": {"valence_offset_eV": -4.23, "conduction_offset_eV": -0.55, "work_of_separation_J_per_m2": 0.68, "shortest_distance_across_A": 2.1, "interface_dipole_eV": -1.47, "alignment": "staggered (type II), with the lower conduction edge in Sr₂Ta₂O₇ and the higher valence edge in Ge"}, "standard_errors": {"valence_offset_eV": 0.2, "conduction_offset_eV": 0.2, "interface_dipole_eV": 0.2}, "definitions": {"valence_offset_eV": "The film's valence edge less the substrate's.", "conduction_offset_eV": "The film's conduction edge less the substrate's.", "work_of_separation_J_per_m2": "The energy to part the interface into two relaxed slabs, with the film still strained.", "shortest_distance_across_A": "The shortest distance between an atom of the substrate and one of the film.", "interface_dipole_eV": "How far joining raises the film's levels against the substrate's, from where a common vacuum level puts them.", "standard_errors": "Rough allowances for tied endings, a field in a slab, charge in r²SCAN's bands or a semimetal's gap on the k-mesh. They aren't statistical, and leave out the method's own error."}, "search": ["the learned potential PET-MAD, with D3's dispersion, relaxed 32 placings, and has a work of separation of 0.76 J/m² for this one", "Ge ends, before relaxing and in one cell of its face, in Ge₂, Ge₂ at 2.0 Å", "Sr₂Ta₂O₇ ends, before relaxing and in one cell of its face, in SrO₂, TaO at 1.6 Å", "the far face of Ge, away from the interface, is capped with hydrogen, which the count of atoms includes"], "other_endings": [], "bonding": "shortest distance across 2.10 Å (O–Ge, the film's atom first); contacts within 1.17 times their covalent radii and 0.7 Å of both atoms' shortest: O–Ge 4.4 per nm² at 2.10 Å, Sr–Ge 4.4 per nm² at 3.10 Å", "structure": {"cell_A": [[4.001, 0.0, 0.0], [0.0, 5.658, 0.0], [0.0, 0.0, 61.44]], "symbols": "Ge Ge Ge Ge Ge Ge Ge Ge Ge Ge Ge Ge Ge Ge Ge Ge Ge Ge Ge Ge Ge Ge H H Sr O O Ta O O O Ta Sr O O O O Sr Ta O O O Ta O O Sr Sr O O Ta O O O Ta Sr O O O O Sr Ta O O O Ta O O Sr", "substrate_atoms": 24, "positions_from_the_learned_potential_A": [[2.0, 4.23, 7.93], [0.0, 2.85, 7.93], [0.0, 1.42, 9.9], [2.0, 0.0, 9.9], [2.0, 4.25, 11.91], [0.0, 2.83, 11.91], [0.0, 1.41, 13.91], [2.0, 5.66, 13.91], [2.0, 4.24, 15.91], [0.0, 2.83, 15.91], [0.0, 1.41, 17.91], [2.0, 0.0, 17.91], [2.0, 4.24, 19.91], [0.0, 2.83, 19.91], [0.0, 1.41, 21.91], [2.0, 5.66, 21.91], [2.0, 4.23, 23.89], [4.0, 2.8, 23.95], [3.99, 1.36, 25.96], [1.99, 5.6, 25.9], [2.0, 4.43, 28.01], [4.0, 3.02, 27.84], [2.0, 5.14, 6.69], [0.01, 1.94, 6.69], [4.0, 3.31, 54.27], [2.0, 4.7, 54.74], [2.0, 1.92, 54.75], [2.0, 0.49, 53.63], [4.0, 0.49, 53.29], [2.0, 4.77, 51.9], [1.99, 1.88, 51.91], [2.01, 3.32, 50.68], [0.0, 0.49, 50.68], [4.0, 3.32, 50.48], [1.99, 4.74, 49.2], [2.0, 1.91, 49.19], [4.0, 0.49, 47.91], [4.0, 3.32, 47.73], [2.0, 0.49, 47.71], [2.0, 4.7, 46.49], [1.99, 1.95, 46.49], [4.0, 3.33, 45.12], [2.0, 3.32, 44.84], [2.0, 4.67, 43.56], [2.0, 1.97, 43.57], [4.0, 0.49, 43.42], [2.0, 3.32, 41.39], [4.0, 4.8, 41.24], [4.0, 1.84, 41.24], [4.0, 0.49, 39.96], [2.0, 0.49, 39.69], [4.0, 4.78, 38.32], [4.0, 1.87, 38.32], [4.0, 3.32, 37.1], [2.0, 0.49, 37.08], [2.0, 3.32, 36.89], [3.99, 4.74, 35.62], [4.0, 1.91, 35.61], [2.0, 0.51, 34.28], [1.99, 3.32, 34.21], [3.99, 0.51, 34.14], [3.99, 4.51, 33.1], [4.0, 1.79, 32.73], [2.0, 3.32, 31.53], [4.0, 3.55, 31.31], [4.0, 5.15, 30.5], [4.0, 2.37, 29.74], [2.0, 0.91, 30.35]], "relaxed_positions_A": [[2.0, 4.23, 7.93], [0.0, 2.85, 7.93], [0.0, 1.42, 9.9], [2.0, 0.0, 9.9], [2.0, 4.25, 11.91], [0.0, 2.83, 11.91], [0.0, 1.41, 13.91], [2.0, 5.66, 13.91], [2.0, 4.24, 15.91], [0.0, 2.83, 15.91], [0.0, 1.41, 17.91], [2.0, 0.0, 17.91], [2.0, 4.24, 19.91], [0.0, 2.83, 19.91], [0.0, 1.41, 21.91], [2.0, 5.66, 21.91], [2.0, 4.23, 23.88], [4.0, 2.82, 23.94], [4.0, 1.38, 25.96], [2.0, 5.62, 25.87], [2.0, 4.46, 28.0], [4.0, 3.07, 27.77], [2.0, 5.14, 6.69], [0.01, 1.94, 6.69], [4.0, 3.3, 54.32], [2.0, 4.69, 54.79], [2.0, 1.92, 54.8], [2.0, 0.48, 53.68], [4.0, 0.48, 53.34], [2.0, 4.77, 51.95], [1.99, 1.87, 51.96], [2.01, 3.32, 50.73], [0.0, 0.49, 50.73], [4.0, 3.32, 50.53], [1.99, 4.74, 49.25], [2.0, 1.9, 49.25], [4.0, 0.49, 47.96], [4.0, 3.32, 47.78], [2.0, 0.49, 47.76], [2.0, 4.69, 46.54], [1.99, 1.94, 46.54], [4.0, 3.32, 45.17], [2.0, 3.32, 44.9], [2.0, 4.66, 43.62], [2.0, 1.97, 43.62], [4.0, 0.49, 43.47], [2.0, 3.31, 41.44], [4.0, 4.8, 41.29], [4.0, 1.83, 41.29], [4.0, 0.49, 40.01], [2.0, 0.49, 39.74], [4.0, 4.77, 38.37], [4.0, 1.86, 38.37], [4.0, 3.32, 37.15], [2.0, 0.49, 37.13], [2.0, 3.32, 36.95], [3.99, 4.74, 35.67], [4.0, 1.9, 35.66], [2.0, 0.51, 34.35], [2.0, 3.32, 34.22], [4.0, 0.5, 34.16], [4.0, 4.53, 33.13], [4.0, 1.82, 32.8], [2.0, 3.32, 31.57], [4.0, 3.55, 31.31], [4.0, 5.18, 30.55], [4.0, 2.4, 29.77], [2.0, 0.91, 30.27]], "largest_force_eV_per_A": 0.049}, "notes_on_the_results": {"warnings": ["In r²SCAN's narrower gaps the two crystals' bands overlap, so charge that passes between them may make the offsets too small."]}, "run_times": ["structure search with the learned potential PET-MAD and D3 (68 atoms): 154 s on 16 vCPUs (AMD EPYC).", "r²SCAN+rVV10 potentials and edges of a bulk crystal in our DFT code, 2 runs (2 to 22 atoms): 3 to 7 s each on 16 vCPUs (AMD EPYC).", "HSE06 band edges of a bulk crystal in our DFT code (2 atoms): 4 s on 16 vCPUs (AMD EPYC).", "HSE06 band edges of a bulk crystal in our DFT code (22 atoms): 16 s on 60 vCPUs (Intel Xeon).", "r²SCAN+rVV10 relaxation of a slab in our DFT code, 3 runs (24 to 68 atoms): 30 to 164 s each on 16 vCPUs (AMD EPYC).", "r²SCAN+rVV10 single point of a slab in our DFT code, 3 runs (24 to 68 atoms): 21 to 95 s each on 16 vCPUs (AMD EPYC, Intel Xeon)."]}